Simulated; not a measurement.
{"formula": "Ra3Tc2O7", "space_group": "I4/mmm", "property": "orbital make-up of the electronic states", "method": {"name": "r²SCAN, with Löwdin's projections of the states", "program": "our DFT code", "known_error": "In our tests on 61 crystals, our DFT code and VASP agreed within 0.05 eV on a centre and 1 point on a share nine times in ten, but another choice of orbitals often changes a share by 10 to 60% of itself, and typically moves a centre by 0.1 eV, or by 0.3 for an early metal's d and 0.7 for a metal's p."}, "notes": ["Our DFT code projects the states on free atoms' orbitals, made orthogonal by Löwdin's method, and our own script averages over energy, so counts and shares are approximate.", "A shell's centre is the mean energy of the middle 80% of its filled states, over all its element's atoms, and its marks are the means around their 10% and 90% points. Its count includes its share of the bonds, so a formally empty shell has one too.", "What a shell has below the lowest energy that is counted, as in the 2s bands of N, O and F, is left out, so its count can be short.", "Energies are from the valence-band top, and states are counted down to −12 eV. A shell may have gaps between its marks, so its centre is a mean and needn't be a level. Weight in a distant band can pull a mark far out, and the centre too.", "The shares of the highest filled and the lowest empty state are means over any states that are degenerate with them. Those within 0.3 eV can differ, since a flatter band nearby can outweigh that state.", "The rest of the states lies in shells that aren't named, such as most elements' outer s, or in no orbital, as between the atoms. Most metals' empty p shells aren't projected on, so their neighbours' counts and shares take in part of that weight.", "The empty d shell of Ra is projected on for the shares, and not for the counts.", "The d shell of Ra is wide enough to take in part of the neighbours' states, so its weight in the filled states can be too high.", "The values leave out spin–orbit coupling.", "The remaining notes are on the crystal's structure and ground state.", "Nearly all the compounds of Ra from which the hull is built are copies of like elements' compounds, so a missing competing phase is likelier than usual.", "r²SCAN can choose the wrong magnetic order, or give one to a crystal that really has none."], "caution": "The crystal's structure or ground state is in some doubt; see the notes after the results.", "structure": {"cell": {"a": 4.083, "c": 22.07}, "sites": [["Ra", "2a", 0, 0, 0], ["Ra", "4e", 0, 0, 0.1838], ["Tc", "4e", 0, 0, 0.4061], ["O", "2b", 0, 0, 0.5], ["O", "4e", 0, 0, 0.315], ["O", "8g", 0, 0.5, 0.0946]], "relaxed_in": "r²SCAN", "starting_structure": "a guess, made by putting other elements into another crystal's structure, with its cell estimated from like compounds, by learned potentials and a fit to DFT's volumes"}, "values": {"filled_shells": {"Tc 4d": {"electrons_per_atom": 4.9, "centre_eV": -3.46, "lower_mark_eV": -6.3, "upper_mark_eV": -0.3}, "O 2p": {"electrons_per_atom": 5.1, "centre_eV": -3.46, "lower_mark_eV": -6.1, "upper_mark_eV": -1.5}}, "shares_within_0.3_eV_of_the_valence_band_top_percent": {"Tc 4d": 52, "O 2p": 43, "Ra 6d": 3, "the rest": 2}, "shares_within_0.3_eV_of_the_conduction_band_bottom_percent": {"Tc 4d": 79, "O 2p": 11, "Ra 6d": 2, "the rest": 8}, "shares_of_the_highest_filled_state_percent": {"O 2p": 50, "Tc 4d": 48, "the rest": 2}, "shares_of_the_lowest_empty_state_percent": {"Tc 4d": 85, "O 2p": 1, "the rest": 14}}, "ground_state": {"method": "r²SCAN", "program": "our DFT code", "energy_above_hull_meV_per_atom": 7, "magnetic_order": "antiferromagnetic"}, "notes_on_the_results": {"notes": ["The remaining notes are on the crystal's structure and ground state.", "Without a U, the gap in r²SCAN of a compound with moments on an open d shell can be several times too narrow."]}, "run_times": {"this_property": ["Our DFT code, r²SCAN single point with density of states, 2 runs (24 atoms, 5×5×5 k-mesh, 10×10×10 k-mesh for the density of states, spin-polarised): 2.5 min each on 16 vCPUs (Intel Xeon).", "Of these, the runs added for the analysis of the shells (methods run: r²SCAN) used 39 vCPU-minutes.", "Of these, the runs added for the analysis of the band edges (methods run: r²SCAN) used 39 vCPU-minutes.", "A calculation may also rest on runs that weren't added for it."]}}